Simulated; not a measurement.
{"series": "On bare bixbyite In₂O₃(111), MF₅ hands one F to one In atom, while the rest of it bonds to an O atom", "what_changes": "the central atom M", "about": "These values are gathered from the members' own records, and the series may have further members that aren't given here. A pair of members is compared in the methods that have both. The methods disagree on it if two put it in opposite orders, each by more than any stated margin, and it's otherwise too close to tell if one is within that margin. Signs are counted likewise. A percentage is null where the mean size is within the margin. Agreement between methods doesn't show that they're right.", "quantities": [{"quantity": "the adsorption energy, in eV", "methods_and_checks": ["A model of a step in thermal atomic layer etching. Materials and reagents are varied systematically, so this pair needn't be a known or workable etch. A star marks what is bound to the surface. Each gas is the one written molecule, though some would condense or form dimers, as those of Al and Ga do strongly. Plane-wave PAW DFT on slabs in the DFT code, with no zero-point terms. A learned potential proposed the structures, r²SCAN+rVV10 converged them, and any other method is a single point on those. This sort of step hasn't been checked against measurements on surfaces. RPBE has no dispersion term, so can put a state that dispersion binds, as it does a large adsorbed molecule, far too high. The methods' agreement is therefore also counted without it. A search with twice the effort and another seed led DFT to a highest saddle or a product over 0.1 eV lower in 8 of 28 repeated cases (by up to 1.19 eV), and to another sort of outcome in 3. On bare oxides alone, it found a lower one in 4 of 7. Products in which the halogen has also taken the site of one of the surface's O weren't sought, so the series leave out the few that turned up. "], "members": [{"member": "Nb", "note": "O* + NbF₅ → O–NbF₄* + F*. The gas is bound as an adduct, by its Nb to the surface's O. The ligand lands beside the reacting atom. Its own record lists a doubt.", "r²SCAN+rVV10": -2.75, "HSE06-D3(BJ)": -2.71, "rev-vdW-DF2": -2.1, "RPBE": -1.0, "ωB97M-V": -2.83}, {"member": "Ta", "note": "O* + TaF₅ → O–TaF₄* + F*. The gas is bound as an adduct, by its Ta to the surface's O. The ligand lands beside the reacting atom. Its own record lists a doubt.", "r²SCAN+rVV10": -2.88, "HSE06-D3(BJ)": -2.85, "rev-vdW-DF2": -2.22, "RPBE": -1.14, "ωB97M-V": -2.98}], "agreement": {"margin": 0.03, "all methods but RPBE": {"on_each_member's_sign": {"agree": 2, "disagree": 0}, "on_each_pair's_order": {"agree": 1, "disagree": 0}}, "all methods": {"on_each_member's_sign": {"agree": 2, "disagree": 0}, "on_each_pair's_order": {"agree": 1, "disagree": 0}}, "HSE06-D3(BJ) against r²SCAN+rVV10": {"on_each_member's_sign": {"agree": 2, "disagree": 0}, "on_each_pair's_order": {"agree": 1, "disagree": 0}, "mean_difference": 0.035, "mean_absolute_difference_as_percent_of_the_mean_size": 1.2, "mean_absolute_difference_in_changes_between_members_as_percent_of_their_mean_size": 7.7}, "rev-vdW-DF2 against r²SCAN+rVV10": {"on_each_member's_sign": {"agree": 2, "disagree": 0}, "on_each_pair's_order": {"agree": 1, "disagree": 0}, "mean_difference": 0.655, "mean_absolute_difference_as_percent_of_the_mean_size": 23.3, "mean_absolute_difference_in_changes_between_members_as_percent_of_their_mean_size": 7.7}, "ωB97M-V against r²SCAN+rVV10": {"on_each_member's_sign": {"agree": 2, "disagree": 0}, "on_each_pair's_order": {"agree": 1, "disagree": 0}, "mean_difference": -0.09, "mean_absolute_difference_as_percent_of_the_mean_size": 3.2, "mean_absolute_difference_in_changes_between_members_as_percent_of_their_mean_size": 15.4}, "RPBE against r²SCAN+rVV10": {"on_each_member's_sign": {"agree": 2, "disagree": 0}, "on_each_pair's_order": {"agree": 1, "disagree": 0}, "mean_difference": 1.75, "mean_absolute_difference_as_percent_of_the_mean_size": 62.0, "mean_absolute_difference_in_changes_between_members_as_percent_of_their_mean_size": 7.7}}}, {"quantity": "the reaction energy, in eV", "methods_and_checks": ["A model of a step in thermal atomic layer etching. Materials and reagents are varied systematically, so this pair needn't be a known or workable etch. A star marks what is bound to the surface. Each gas is the one written molecule, though some would condense or form dimers, as those of Al and Ga do strongly. Plane-wave PAW DFT on slabs in the DFT code, with no zero-point terms. A learned potential proposed the structures, r²SCAN+rVV10 converged them, and any other method is a single point on those. This sort of step hasn't been checked against measurements on surfaces. RPBE has no dispersion term, so can put a state that dispersion binds, as it does a large adsorbed molecule, far too high. The methods' agreement is therefore also counted without it. A search with twice the effort and another seed led DFT to a highest saddle or a product over 0.1 eV lower in 8 of 28 repeated cases (by up to 1.19 eV), and to another sort of outcome in 3. On bare oxides alone, it found a lower one in 4 of 7. Products in which the halogen has also taken the site of one of the surface's O weren't sought, so the series leave out the few that turned up. "], "members": [{"member": "Nb", "note": "O* + NbF₅ → O–NbF₄* + F*. It's to the lowest product that was found, and not the path's own. In that product the ligand is mainly on another metal atom than the reacting one. Its own record lists a doubt. r²SCAN+rVV10 chose that product, and in RPBE the path's own is lower.", "r²SCAN+rVV10": -2.24, "HSE06-D3(BJ)": -2.07, "rev-vdW-DF2": -1.52, "ωB97M-V": -2.21}, {"member": "Ta", "note": "O* + TaF₅ → O–TaF₄* + F*. The ligand lands beside the reacting atom. Its own record lists a doubt.", "r²SCAN+rVV10": -2.31, "HSE06-D3(BJ)": -2.17, "rev-vdW-DF2": -1.57, "RPBE": -0.35, "ωB97M-V": -2.34}]}]}